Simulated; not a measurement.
{"series": "The 180° wall on (11-20), the armchair inversion boundary, in AlN with about 58% of its Al replaced, in arrangement 1", "what_changes": "the guests", "about": "These values are gathered from the members' own records, and the series may have further members that aren't given here. A pair of members is compared in the methods that have both. The methods disagree on it if two put it in opposite orders, each by more than any stated margin, and it's otherwise too close to tell if one is within that margin. Signs are counted likewise. A percentage is null where the mean size is within the margin. Agreement between methods doesn't show that they're right.", "quantities": [{"quantity": "the wall's energy, in mJ/m²", "methods_and_checks": ["Plane-wave PAW DFT at 0 K in the DFT code. The structures are r²SCAN+rVV10's, and the other methods are single points on those, scaled to their own lattices. No directly measured wall energy was found to check these against."], "members": [{"member": "Ga", "r²SCAN+rVV10": 360.0, "r²SCAN": 343.0, "PBEsol": 342.0, "LDA": 365.0, "HSE06": 339.0}, {"member": "In", "r²SCAN+rVV10": 298.0, "r²SCAN": 281.0, "PBEsol": 277.0, "LDA": 297.0, "HSE06": 274.0}], "agreement": {"margin": 10.0, "all methods": {"on_each_member's_sign": {"agree": 2, "disagree": 0}, "on_each_pair's_order": {"agree": 1, "disagree": 0}}, "r²SCAN against r²SCAN+rVV10": {"on_each_member's_sign": {"agree": 2, "disagree": 0}, "on_each_pair's_order": {"agree": 1, "disagree": 0}, "mean_difference": -17.0, "mean_absolute_difference_as_percent_of_the_mean_size": 5.2, "mean_absolute_difference_in_changes_between_members_as_percent_of_their_mean_size": 0.0}, "PBEsol against r²SCAN+rVV10": {"on_each_member's_sign": {"agree": 2, "disagree": 0}, "on_each_pair's_order": {"agree": 1, "disagree": 0}, "mean_difference": -19.5, "mean_absolute_difference_as_percent_of_the_mean_size": 5.9, "mean_absolute_difference_in_changes_between_members_as_percent_of_their_mean_size": 4.8}, "LDA against r²SCAN+rVV10": {"on_each_member's_sign": {"agree": 2, "disagree": 0}, "on_each_pair's_order": {"agree": 1, "disagree": 0}, "mean_difference": 2.0, "mean_absolute_difference_as_percent_of_the_mean_size": 0.9, "mean_absolute_difference_in_changes_between_members_as_percent_of_their_mean_size": 9.7}, "HSE06 against r²SCAN+rVV10": {"on_each_member's_sign": {"agree": 2, "disagree": 0}, "on_each_pair's_order": {"agree": 1, "disagree": 0}, "mean_difference": -22.5, "mean_absolute_difference_as_percent_of_the_mean_size": 6.8, "mean_absolute_difference_in_changes_between_members_as_percent_of_their_mean_size": 4.8}}}, {"quantity": "the mean barrier to one step of the wall, in mJ/m²", "methods_and_checks": ["Plane-wave PAW DFT at 0 K in the DFT code. The structures are r²SCAN+rVV10's, and the other methods are single points on those, scaled to their own lattices. These barriers are for a periodic cell, and none has been checked against a measurement. In AlN eight defects' effects on one changed by 100% of their mean size, on average, in a cell of twice the area. The wall was held flat, so that all the rows of atoms in one plane reverse together. A wall that moves row by row meets lower barriers."], "members": [{"member": "Ga", "r²SCAN+rVV10": 333.0, "r²SCAN": 333.0, "PBEsol": 309.0, "LDA": 326.0, "HSE06": 333.0}, {"member": "In", "r²SCAN+rVV10": 285.0, "r²SCAN": 286.0, "PBEsol": 265.0, "LDA": 279.0, "HSE06": 289.0}], "agreement": {"margin": 10.0, "all methods": {"on_each_member's_sign": {"agree": 2, "disagree": 0}, "on_each_pair's_order": {"agree": 1, "disagree": 0}}, "r²SCAN against r²SCAN+rVV10": {"on_each_member's_sign": {"agree": 2, "disagree": 0}, "on_each_pair's_order": {"agree": 1, "disagree": 0}, "mean_difference": 0.5, "mean_absolute_difference_as_percent_of_the_mean_size": 0.2, "mean_absolute_difference_in_changes_between_members_as_percent_of_their_mean_size": 2.1}, "PBEsol against r²SCAN+rVV10": {"on_each_member's_sign": {"agree": 2, "disagree": 0}, "on_each_pair's_order": {"agree": 1, "disagree": 0}, "mean_difference": -22.0, "mean_absolute_difference_as_percent_of_the_mean_size": 7.1, "mean_absolute_difference_in_changes_between_members_as_percent_of_their_mean_size": 8.3}, "LDA against r²SCAN+rVV10": {"on_each_member's_sign": {"agree": 2, "disagree": 0}, "on_each_pair's_order": {"agree": 1, "disagree": 0}, "mean_difference": -6.5, "mean_absolute_difference_as_percent_of_the_mean_size": 2.1, "mean_absolute_difference_in_changes_between_members_as_percent_of_their_mean_size": 2.1}, "HSE06 against r²SCAN+rVV10": {"on_each_member's_sign": {"agree": 2, "disagree": 0}, "on_each_pair's_order": {"agree": 1, "disagree": 0}, "mean_difference": 2.0, "mean_absolute_difference_as_percent_of_the_mean_size": 0.6, "mean_absolute_difference_in_changes_between_members_as_percent_of_their_mean_size": 8.3}}}]}